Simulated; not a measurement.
{"material": "amorphous Si₈₀Sr₂₀ oxide", "family": "silicate, aluminate and oxynitride glasses", "design": {"Al": 0, "Mg": 0, "Sr": 20, "La": 0, "Y": 0, "Sc": 0, "Ta": 0, "Ti": 0, "nitrogen": 0}, "nominal_atomic_percent": {"Si": 28.57, "Sr": 7.14, "O": 64.29}, "method": "One small cell of this glass, which a learned potential quenched from the melt. r²SCAN in the DFT code relaxed the atoms without spin, in a cell whose volume the potential had set, and HSE06 was run on the result. A gap lies between a cell's highest filled and lowest empty levels at Γ, so tail and defect states count. The formation energy is from the elements' crystals and O₂ and N₂ molecules, with no correction. The quench is many orders of magnitude faster than any real melt's, and the glass has no hydrogen or pores, so a deposited film may be denser or lighter. This composition may crystallise or unmix when it is really melted.", "check_against_measurements": "None of these values has been checked against measurements.", "atoms_in_the_cell": {"O": 51, "Si": 23, "Sr": 5}, "shows_crystalline_order": false, "formation_energy_ev_per_atom": -2.991, "r2scan_gap_ev": 4.507, "hse06_gap_ev": 5.578, "relaxation": {"converged": true, "steps": 7, "energy_change_ev": -0.108, "largest_force_left_ev_per_angstrom": 0.039}, "structure_from_the_learned_potential": {"cubic_cell_side_angstrom": 10.591, "positions_angstrom": {"O": [[8.365, 1.763, 6.808], [8.285, 7.667, 8.766], [0.284, 7.403, 2.58], [2.125, 5.872, 1.898], [6.375, 6.055, 9.556], [4.764, 1.608, 1.74], [7.119, 8.282, 0.381], [4.799, 1.373, 7.843], [6.541, 5.617, 4.397], [0.459, 6.828, 0.025], [6.622, 3.4, 9.111], [0.028, 0.491, 7.616], [3.153, 7.978, 4.864], [4.6, 2.979, 5.718], [3.571, 7.509, 10.036], [6.645, 10.285, 2.019], [4.179, 9.656, 1.794], [9.043, 1.928, 9.234], [8.519, 3.468, 3.249], [6.555, 7.781, 2.9], [10.498, 2.755, 4.812], [5.53, 7.447, 5.877], [3.631, 0.427, 5.621], [5.491, 0.255, 10.227], [0.787, 9.965, 2.907], [3.783, 5.507, 6.002], [7.487, 5.525, 1.956], [10.162, 1.624, 2.395], [5.69, 8.43, 8.695], [0.119, 5.299, 5.991], [8.292, 3.348, 0.692], [8.105, 9.767, 6.191], [3.252, 4.25, 3.75], [3.358, 1.731, 10.071], [8.589, 4.632, 8.952], [8.172, 7.197, 5.802], [2.101, 1.521, 1.831], [0.523, 10.464, 0.432], [10.11, 4.969, 1.758], [6.177, 0.842, 5.605], [8.875, 9.031, 2.261], [10.55, 3.158, 7.432], [2.09, 3.473, 5.986], [10.005, 8.768, 4.679], [6.752, 5.304, 7.021], [3.462, 9.911, 8.818], [3.427, 3.767, 1.194], [4.812, 5.799, 2.338], [8.506, 1.028, 4.319], [10.277, 8.374, 7.163], [3.392, 7.776, 7.403]], "Si": [[3.436, 4.053, 5.349], [3.891, 7.12, 5.982], [0.486, 3.769, 5.979], [9.739, 1.803, 7.715], [9.441, 2.224, 3.716], [10.249, 8.779, 3.101], [4.729, 1.425, 6.206], [7.793, 0.709, 5.738], [5.245, 0.119, 1.255], [3.377, 2.168, 1.065], [0.72, 0.647, 1.808], [6.307, 6.133, 2.876], [6.872, 7.625, 9.485], [6.783, 6.389, 5.803], [0.548, 6.191, 1.483], [8.159, 3.194, 9.706], [9.137, 8.489, 6.05], [7.327, 8.809, 1.872], [6.972, 4.932, 8.572], [3.406, 4.949, 2.3], [8.61, 4.356, 1.916], [4.284, 0.697, 9.202], [4.059, 8.332, 8.807]], "Sr": [[1.684, 9.68, 6.265], [2.254, 8.572, 0.956], [10.344, 6.186, 8.241], [9.638, 9.639, 9.331], [4.894, 9.511, 4.16]]}}, "structure_relaxed_by_dft": {"cubic_cell_side_angstrom": 10.591, "positions_angstrom": {"O": [[8.394, 1.772, 6.823], [8.252, 7.709, 8.703], [0.326, 7.42, 2.584], [2.085, 5.804, 1.925], [6.351, 6.073, 9.54], [4.783, 1.586, 1.748], [7.093, 8.287, 0.335], [4.836, 1.396, 7.869], [6.498, 5.633, 4.395], [0.455, 6.805, 0.04], [6.654, 3.426, 9.099], [0.037, 0.506, 7.634], [3.168, 7.991, 4.827], [4.622, 2.995, 5.749], [3.504, 7.51, 9.995], [6.677, 10.276, 2.001], [4.212, 9.643, 1.79], [9.091, 1.992, 9.236], [8.49, 3.446, 3.259], [6.517, 7.763, 2.852], [10.49, 2.773, 4.812], [5.504, 7.448, 5.905], [3.675, 0.432, 5.656], [5.507, 0.234, 10.227], [0.74, 9.982, 2.937], [3.741, 5.517, 5.999], [7.423, 5.481, 1.954], [10.171, 1.653, 2.381], [5.651, 8.425, 8.666], [0.203, 5.329, 5.96], [8.288, 3.361, 0.686], [8.123, 9.777, 6.214], [3.275, 4.218, 3.766], [3.361, 1.68, 10.104], [8.607, 4.701, 8.964], [8.151, 7.198, 5.794], [2.12, 1.475, 1.855], [0.522, 10.447, 0.447], [10.055, 5.001, 1.8], [6.207, 0.868, 5.621], [8.866, 8.95, 2.231], [10.553, 3.198, 7.409], [2.098, 3.423, 5.978], [9.953, 8.751, 4.672], [6.763, 5.306, 7.014], [3.471, 9.924, 8.799], [3.422, 3.736, 1.201], [4.763, 5.804, 2.333], [8.542, 1.017, 4.336], [10.287, 8.361, 7.147], [3.348, 7.792, 7.376]], "Si": [[3.441, 4.047, 5.37], [3.863, 7.132, 5.966], [0.506, 3.796, 5.96], [9.771, 1.828, 7.717], [9.45, 2.222, 3.718], [10.229, 8.773, 3.102], [4.76, 1.442, 6.236], [7.82, 0.717, 5.759], [5.269, 0.106, 1.252], [3.389, 2.133, 1.086], [0.716, 0.639, 1.812], [6.26, 6.122, 2.869], [6.853, 7.638, 9.431], [6.756, 6.399, 5.808], [0.525, 6.189, 1.5], [8.193, 3.25, 9.692], [9.124, 8.478, 6.056], [7.314, 8.783, 1.834], [6.986, 4.96, 8.572], [3.382, 4.908, 2.315], [8.581, 4.348, 1.931], [4.3, 0.689, 9.209], [4.021, 8.334, 8.786]], "Sr": [[1.692, 9.733, 6.283], [2.29, 8.521, 1.024], [10.441, 6.16, 8.217], [9.66, 9.618, 9.325], [4.9, 9.529, 4.176]]}}, "run_times": ["a learned potential's quench at 7 K/ps in LAMMPS, 4 melts to a run, 4 runs (398 to 400 atoms): 2,931 to 3,392 s each on 4 vCPUs (AMD EPYC, Intel Xeon).", "a learned potential's quench of 6 small cells in LAMMPS (81 atoms): 222 s on 4 vCPUs (AMD EPYC).", "r²SCAN relaxation, 6 runs (79 to 81 atoms): 47 to 83 s each on 16 vCPUs (Intel Xeon).", "r²SCAN single point, 6 runs (79 to 81 atoms): 5 to 17 s each on 16 vCPUs (AMD EPYC, Intel Xeon).", "HSE06 single point, 6 runs (79 to 81 atoms): 14 to 34 s each on 16 vCPUs (Intel Xeon)."]}